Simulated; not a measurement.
{"series": "W at the grain boundaries of Cu (fcc)", "what_changes": "the boundary", "about": "These values are gathered from the members' own records, and the series may have further members that aren't given here. A pair of members is compared in the methods that have both. The methods disagree on it if two put it in opposite orders, each by more than any stated margin, and it's otherwise too close to tell if one is within that margin. Signs are counted likewise. A percentage is null where the mean size is within the margin. Agreement between methods doesn't show that they're right.", "quantities": [{"quantity": "segregation energy, in eV: the guest's lowest form at the boundary less its lowest in the bulk, so negative where it's bound", "methods_and_checks": ["r²SCAN relaxations, from a learned potential's search, with the other methods as single points on those structures, scaled to their own lattices. They're at 0 K, with one guest in a small periodic cell. In our tests on 14 cases in metals, twice the area moved the lowest segregation energy by 0.04 eV on average (6% of the mean size, and at most 0.20 eV), and the change in the work of separation by 0.05 eV on average (5% of the mean size, and at most 0.39 eV). Harder searches on other potentials found a form over 0.05 eV lower, in the bulk or at the boundary, in none of 40 random cases, and on the faces in 1 of 40. This sort missed its lab check, of segregation energies in metals. Differences between guests' enthalpies in one metal were off by 0.43 eV, or 139% of their measured size. The median of three of our higher-energy boundaries stood for a polycrystal. Ours is the lowest site's energy at 0 K, while a measurement is made hot, and averages over many sites."], "members": [{"member": "Σ3 (111)[1-10] symmetric tilt boundary", "r²SCAN": -0.03, "PBEsol": -0.03, "RPBE": -0.04}, {"member": "Σ11 (113)[1-10] symmetric tilt boundary", "r²SCAN": -0.19, "PBEsol": -0.21, "RPBE": -0.12}, {"member": "Σ3 (112)[1-10] symmetric tilt boundary", "r²SCAN": -0.21, "PBEsol": -0.22, "RPBE": -0.15}, {"member": "Σ27 (115)[1-10] symmetric tilt boundary", "r²SCAN": -0.42, "PBEsol": -0.42, "RPBE": -0.26}, {"member": "Σ11 (332)[1-10] symmetric tilt boundary", "r²SCAN": -0.21, "PBEsol": -0.24, "RPBE": -0.09}, {"member": "Σ9 (221)[1-10] symmetric tilt boundary", "r²SCAN": -0.18, "PBEsol": -0.19, "RPBE": -0.14}, {"member": "Σ19 (331)[1-10] symmetric tilt boundary", "r²SCAN": -0.38, "PBEsol": -0.39, "RPBE": -0.27}, {"member": "Σ13 (431)[-111] symmetric tilt boundary", "r²SCAN": -0.47, "PBEsol": -0.5, "RPBE": -0.26}, {"member": "Σ7 (321)[-111] symmetric tilt boundary", "r²SCAN": -0.53, "PBEsol": -0.54, "RPBE": -0.34}, {"member": "Σ5 (310)[001] symmetric tilt boundary", "r²SCAN": -0.72, "PBEsol": -0.72, "RPBE": -0.45}, {"member": "Σ17 (410)[001] symmetric tilt boundary", "r²SCAN": -0.7, "PBEsol": -0.69, "RPBE": -0.39}, {"member": "Σ5 (210)[001] symmetric tilt boundary", "r²SCAN": -0.32, "PBEsol": -0.34, "RPBE": -0.16}], "agreement": {"margin": 0.05, "all methods": {"on_each_member's_sign": {"agree": 11, "disagree": 0, "too_close_to_tell": 1}, "on_each_pair's_order": {"agree": 49, "disagree": 0, "too_close_to_tell": 17}}, "PBEsol against r²SCAN": {"on_each_member's_sign": {"agree": 11, "disagree": 0, "too_close_to_tell": 1}, "on_each_pair's_order": {"agree": 55, "disagree": 0, "too_close_to_tell": 11}, "mean_difference": -0.0108, "mean_absolute_difference_as_percent_of_the_mean_size": 3.4, "mean_absolute_difference_in_changes_between_members_as_percent_of_their_mean_size": 5.7}, "RPBE against r²SCAN": {"on_each_member's_sign": {"agree": 11, "disagree": 0, "too_close_to_tell": 1}, "on_each_pair's_order": {"agree": 51, "disagree": 0, "too_close_to_tell": 15}, "mean_difference": 0.141, "mean_absolute_difference_as_percent_of_the_mean_size": 39.2, "mean_absolute_difference_in_changes_between_members_as_percent_of_their_mean_size": 44.7}}}, {"quantity": "change in the ideal work of separation, in eV for each guest, when the boundary is parted into two free faces, with the guest in its lowest form on or just under either face", "methods_and_checks": ["r²SCAN relaxations, from a learned potential's search, with the other methods as single points on those structures, scaled to their own lattices. They're at 0 K, with one guest in a small periodic cell. In our tests on 14 cases in metals, twice the area moved the lowest segregation energy by 0.04 eV on average (6% of the mean size, and at most 0.20 eV), and the change in the work of separation by 0.05 eV on average (5% of the mean size, and at most 0.39 eV). Harder searches on other potentials found a form over 0.05 eV lower, in the bulk or at the boundary, in none of 40 random cases, and on the faces in 1 of 40. This sort passed its lab check, of the sign of a guest's effect on cohesion in metals. Most of those measurements are loose, and the size of the change is unchecked."], "members": [{"member": "Σ3 (111)[1-10] symmetric tilt boundary", "r²SCAN": 0.05, "PBEsol": 0.05, "RPBE": 0.06}, {"member": "Σ11 (113)[1-10] symmetric tilt boundary", "r²SCAN": -0.07, "PBEsol": -0.05, "RPBE": -0.12}, {"member": "Σ3 (112)[1-10] symmetric tilt boundary", "r²SCAN": 0.13, "PBEsol": 0.14, "RPBE": 0.07}, {"member": "Σ27 (115)[1-10] symmetric tilt boundary", "r²SCAN": 0.19, "PBEsol": 0.19, "RPBE": 0.05}, {"member": "Σ11 (332)[1-10] symmetric tilt boundary", "r²SCAN": 0.15, "PBEsol": 0.19, "RPBE": 0.06}, {"member": "Σ9 (221)[1-10] symmetric tilt boundary", "r²SCAN": -0.02, "PBEsol": 0.0, "RPBE": -0.02}, {"member": "Σ19 (331)[1-10] symmetric tilt boundary", "r²SCAN": 0.2, "PBEsol": 0.23, "RPBE": 0.15}, {"member": "Σ13 (431)[-111] symmetric tilt boundary", "r²SCAN": 0.05, "PBEsol": 0.09, "RPBE": -0.12}, {"member": "Σ7 (321)[-111] symmetric tilt boundary", "r²SCAN": 0.05, "PBEsol": 0.07, "RPBE": -0.08}, {"member": "Σ5 (310)[001] symmetric tilt boundary", "r²SCAN": 0.32, "PBEsol": 0.33, "RPBE": 0.08}, {"member": "Σ17 (410)[001] symmetric tilt boundary", "r²SCAN": 0.28, "PBEsol": 0.29, "RPBE": 0.02}, {"member": "Σ5 (210)[001] symmetric tilt boundary", "r²SCAN": -0.14, "PBEsol": -0.1, "RPBE": -0.24}], "agreement": {"margin": 0.05, "all methods": {"on_each_member's_sign": {"agree": 5, "disagree": 2, "too_close_to_tell": 5}, "on_each_pair's_order": {"agree": 35, "disagree": 4, "too_close_to_tell": 27}}, "PBEsol against r²SCAN": {"on_each_member's_sign": {"agree": 7, "disagree": 0, "too_close_to_tell": 5}, "on_each_pair's_order": {"agree": 53, "disagree": 0, "too_close_to_tell": 13}, "mean_difference": 0.02, "mean_absolute_difference_as_percent_of_the_mean_size": 14.5, "mean_absolute_difference_in_changes_between_members_as_percent_of_their_mean_size": 10.5}, "RPBE against r²SCAN": {"on_each_member's_sign": {"agree": 6, "disagree": 0, "too_close_to_tell": 6}, "on_each_pair's_order": {"agree": 38, "disagree": 4, "too_close_to_tell": 24}, "mean_difference": -0.107, "mean_absolute_difference_as_percent_of_the_mean_size": 78.8, "mean_absolute_difference_in_changes_between_members_as_percent_of_their_mean_size": 61.3}}}]}